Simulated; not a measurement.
{"material": "amorphous As₁₆Ge₁₄Si₁₁Se₅₉", "family": "chalcogenide glasses", "design": {"Ge": 14, "As": 16, "Sb": 0, "Si": 11, "Ga": 0, "chalcogens": {"Se": 100}}, "nominal_atomic_percent": {"As": 16, "Ge": 14, "Si": 11, "Se": 59.0}, "method": "One small cell of this glass, which a learned potential quenched from the melt. r²SCAN-D3 in the DFT code relaxed the atoms without spin, in a cell whose volume the potential had set, and HSE06 was run on the result. A gap lies between a cell's highest filled and lowest empty levels at Γ. The gap without tail states leaves about four orbitals per hundred atoms out of each band. The formation energy is from the elements' crystals, with no correction. The quench is many orders of magnitude faster than any real melt's, and the glass has no hydrogen or pores, so a deposited film may be denser or lighter. This composition may crystallise or unmix when it is really melted. In tests r²SCAN-D3 lowered the potential's resting cells by 20 to 75 meV/atom, so the potential's structures are approximate.", "check_against_measurements": "None of these values has been checked against measurements.", "atoms_in_the_cell": {"As": 12, "Ge": 11, "Se": 47, "Si": 9}, "shows_crystalline_order": false, "formation_energy_ev_per_atom": -0.229, "r2scan_gap_ev": 1.552, "r2scan_gap_without_tail_states_ev": 2.071, "hse06_gap_ev": 2.06, "hse06_gap_without_tail_states_ev": 2.614, "relaxation": {"converged": true, "steps": 34, "energy_change_ev": -2.94, "largest_force_left_ev_per_angstrom": 0.057}, "structure_from_the_learned_potential": {"cubic_cell_side_angstrom": 13.525, "positions_angstrom": {"As": [[3.869, 2.877, 12.272], [8.045, 2.624, 3.418], [6.883, 11.293, 2.714], [10.678, 2.59, 12.256], [3.678, 0.538, 9.789], [4.75, 11.121, 11.611], [9.537, 5.314, 1.756], [13.469, 10.876, 6.21], [1.458, 2.72, 11.594], [10.881, 6.796, 0.196], [10.66, 1.121, 9.213], [10.69, 9.917, 3.299]], "Ge": [[4.587, 2.789, 4.788], [10.776, 3.322, 1.078], [8.366, 1.163, 10.086], [8.855, 5.052, 10.63], [0.943, 8.533, 8.536], [4.576, 5.197, 12.064], [12.324, 9.414, 10.545], [10.372, 10.421, 13.311], [8.87, 4.622, 8.006], [1.913, 10.858, 3.692], [9.844, 11.601, 11.225]], "Se": [[6.832, 5.262, 6.847], [9.112, 8.456, 0.279], [3.334, 4.324, 6.529], [9.561, 10.983, 5.136], [5.861, 9.778, 1.17], [13.029, 11.151, 3.785], [13.445, 8.474, 6.368], [1.722, 4.09, 9.627], [9.799, 13.135, 7.535], [2.368, 11.069, 5.976], [10.368, 11.721, 1.752], [12.658, 9.907, 12.836], [7.501, 0.692, 4.808], [5.51, 5.679, 9.951], [6.442, 2.039, 1.699], [2.752, 0.782, 7.567], [6.233, 5.608, 0.217], [1.528, 0.431, 10.865], [2.374, 2.264, 3.732], [11.225, 4.581, 11.068], [1.077, 5.88, 4.064], [11.656, 13.101, 10.79], [7.987, 7.677, 4.213], [12.657, 7.515, 1.681], [9.97, 1.549, 2.426], [3.176, 3.629, 0.915], [10.113, 6.58, 7.295], [13.108, 7.237, 10.003], [6.907, 1.845, 8.324], [3.268, 8.028, 8.289], [10.813, 5.302, 3.82], [2.91, 6.878, 12.041], [5.879, 9.089, 10.866], [8.213, 2.829, 11.857], [5.698, 10.792, 4.683], [3.123, 12.371, 2.332], [0.001, 3.075, 6.484], [0.476, 10.695, 9.414], [9.939, 3.061, 6.447], [2.551, 8.855, 2.623], [7.319, 9.039, 7.382], [7.697, 12.589, 10.932], [13.136, 3.682, 1.391], [10.119, 9.756, 9.736], [5.178, 4.947, 3.67], [3.97, 11.698, 9.401], [2.714, 10.363, 12.718]], "Si": [[1.915, 2.882, 7.727], [8.085, 7.114, 6.444], [3.633, 10.385, 1.299], [5.33, 4.039, 1.624], [1.556, 3.886, 5.044], [8.503, 1.341, 6.743], [7.642, 9.702, 5.208], [12.8, 5.488, 2.727], [4.238, 7.578, 10.32]]}}, "structure_relaxed_by_dft": {"cubic_cell_side_angstrom": 13.525, "positions_angstrom": {"As": [[4.292, 2.966, 12.029], [8.383, 2.704, 3.718], [6.272, 12.077, 2.813], [10.371, 2.145, 12.647], [3.346, 0.771, 9.507], [4.5, 11.56, 11.262], [9.832, 5.363, 1.892], [13.273, 10.331, 6.014], [1.825, 3.131, 11.684], [10.897, 6.635, 13.477], [10.83, 0.898, 9.245], [8.425, 10.759, 2.625]], "Ge": [[4.461, 2.421, 5.134], [10.849, 3.202, 1.339], [8.514, 1.113, 10.176], [9.489, 4.919, 10.763], [0.883, 8.37, 8.67], [4.777, 5.353, 12.266], [12.253, 9.356, 10.62], [10.318, 10.433, 13.407], [9.077, 4.609, 8.191], [1.638, 10.61, 3.418], [9.753, 11.408, 11.244]], "Se": [[6.962, 5.097, 7.141], [9.371, 8.417, 0.669], [3.344, 4.488, 6.379], [9.239, 10.885, 4.888], [5.689, 10.845, 0.784], [12.859, 10.166, 3.621], [0.115, 7.963, 6.469], [1.858, 4.444, 9.598], [9.856, 12.938, 7.554], [2.062, 11.026, 5.702], [9.967, 12.166, 1.483], [12.609, 10.145, 12.864], [7.518, 0.8, 4.961], [5.845, 6.14, 10.302], [7.326, 2.025, 1.645], [1.936, 1.068, 7.57], [6.303, 5.505, 0.55], [1.599, 0.816, 11.207], [2.29, 2.084, 3.86], [11.604, 3.611, 11.208], [1.576, 5.857, 3.442], [11.628, 12.853, 10.864], [7.74, 7.484, 4.347], [13.068, 7.14, 0.834], [10.504, 1.709, 3.16], [3.767, 2.661, 0.839], [10.149, 6.607, 7.328], [13.158, 7.177, 10.318], [6.971, 1.657, 8.458], [3.232, 8.032, 8.511], [11.323, 5.741, 3.693], [3.053, 7.02, 12.319], [5.74, 9.527, 10.885], [8.16, 2.937, 11.795], [5.55, 10.683, 4.656], [2.406, 12.439, 2.101], [13.484, 3.83, 6.292], [0.278, 10.588, 9.306], [10.079, 2.943, 6.715], [2.745, 8.919, 2.156], [7.207, 8.956, 7.466], [7.755, 12.652, 11.239], [13.233, 3.359, 1.395], [10.014, 9.497, 9.836], [5.425, 4.355, 3.805], [3.604, 11.96, 9.056], [2.558, 10.63, 12.344]], "Si": [[1.738, 3.323, 7.644], [8.045, 6.994, 6.563], [3.407, 10.736, 0.948], [5.663, 3.618, 1.709], [1.692, 4.022, 4.784], [8.613, 1.217, 6.902], [7.435, 9.546, 5.297], [13.146, 5.435, 2.343], [4.276, 7.798, 10.545]]}}, "run_times": ["a learned potential's quench at 0.5 K/ps in LAMMPS, 4 melts to a run, 4 runs (400 atoms): 6,485 to 6,581 s each on 4 vCPUs (AMD EPYC).", "a learned potential's quench of 6 small cells in LAMMPS (78 atoms): 220 s on 4 vCPUs (AMD EPYC).", "r²SCAN-D3 relaxation, 6 runs (76 to 82 atoms): 81 to 392 s each on 16 vCPUs (AMD EPYC, Intel Xeon).", "r²SCAN-D3 single point, 6 runs (76 to 82 atoms): 10 to 27 s each on 16 vCPUs (AMD EPYC, Intel Xeon).", "HSE06 single point, 6 runs (76 to 82 atoms): 27 to 102 s each on 16 vCPUs (AMD EPYC, Intel Xeon)."]}